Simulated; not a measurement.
{"material": "P4/nmm SnO(001) on P4₃2₁2 SiO₂(001)", "family": "junctions of semiconductors and insulators", "design": {"substrate": "SiO2 P4_32_12", "film": "SnO", "fit": 1}, "method": "One abrupt interface between two stoichiometric slabs in vacuum, at 0 K, with the film strained to the substrate. Indices are on the axes of each space group's standard setting. Each crystal was relaxed beforehand in r²SCAN+rVV10 in VASP. The learned potential PET-MAD ranked its faces and endings, and with D3 chose the arrangement, and but for magnetic metals and some other magnets set the film's thinning and inner displacements and each slab's far face, which DFT holds as they are. r²SCAN+rVV10 in our DFT code (PAW, 480 eV, dipole correction) relaxed up to 6 Å on each side of the interface, and the same atoms of each slab alone, for up to three pairs of endings. The values are those of the pair with the highest work of separation less the cost of its two cuts, which is the potential's less what the bare slabs gain in DFT. That pair's bare substrate is then looked up in a table, made once beforehand, of the slabs that this library's calculations relaxed for the same cut of that face. The lowest in the same cell and on the same k-mesh is taken, unless one on another mesh, or in a smaller cell that tiles this one, is clearly lower. Any with more paired anions is passed over. The table's slab is run as it stands, in this cell and on this k-mesh, and here it's 0.83 J/m² lower than the search's own. So the work of separation, the substrate's bare levels and the dipole are that slab's. The bare film is the search's own, and may not be its lowest. The film is then joined to that slab again, as it is wherever under 0.5 J/m² of work is left. On that build the new cell ends 0.41 J/m² below the first, so it's reported, and its positions from the learned potential are that placing's. The single points of both bare slabs are then that build's too, as are the bulk runs that line the slabs up. HSE06's edges are from an earlier build, and keep the places that they have there against the middle of r²SCAN+rVV10's gap. Band edges are those of the unstrained bulk crystals in HSE06, plus any spin–orbit shift, lined up by the atoms' potentials in each slab's middle, and followed to the interface along any field there. The spin–orbit shifts of SnO are HSE06's own, on that build. They're how far the whole zone's edges move, against the mean potential, when the coupling is turned on.", "check_against_measurements": {"summary": "The valence offsets were compared with published measurements on 103 pairs, whatever face was measured, and the conduction offsets on 40, many of them derived from measured gaps. They were 0.91 and 0.93 eV off (root mean square). Half of the valence offsets were within 0.38 eV, but 19 missed by over 1 eV, and the worst by 3.9 eV. Sorted afterwards, those with a face that is said to be made neutral by a partly filled plane, or with a warning of a field, did no better than predicting no change, and those with a gap of over 6 eV were about 1.2 eV off. The work and the dipole are unchecked. About a fifth of the library was added after this comparison: most of its magnets, ordered alloys and semimetals, every crystal of over 24 atoms, and those with Pr, Nd or a noble gas.", "properties": {"valence offset": {"bar": "missed, with a mean error in a change of 0.92 eV, against a bar of 0.35 and 1.76 for predicting no change", "least_change_taken_as_resolved": "0.95 eV"}, "conduction offset": {"bar": "missed, with a mean error in a change of 0.70 eV, against a bar of 0.35 and 1.42 for predicting no change", "least_change_taken_as_resolved": "0.95 eV"}}}, "warnings": ["Only those faces of SiO₂ that have small cells were tried, so it may have one of lower energy.", "This form of SiO₂ is keatite, and not cristobalite.", "Nothing tests how far the two crystals would react in time, or whether this interface could be grown. Other faces, endings or oxygen contents can give very different values."], "caution": "Some of these results are doubtful; see the notes after them.", "substrate": {"formula": "SiO2", "space_group": "P4_32_12", "lattice_lengths_A": [7.518, 7.518, 8.595], "face": "(001)", "cells_in_the_ending": 1, "outer_planes_before_relaxing": "O, O at 0.5 Å, O at 0.9 Å, Si₃ at 1.3 Å (the cut goes through a plane of O₂, and leaves it partly filled, with O)", "on_the_relaxed_bare_face": "each element's outermost atom lies at a depth of 0.0 Å for O and 0.9 Å for Si", "hse06_gap_eV": 7.59, "r2scan_rvv10_gap_without_spin_orbit_coupling_eV": 6.26, "spin_orbit_coupling_included": false, "bare_ionisation_energy_eV": 10.1, "bare_electron_affinity_eV": 2.51}, "film": {"formula": "SnO", "space_group": "P4/nmm", "lattice_lengths_A": [3.797, 3.797, 4.771], "face": "(001)", "cells_in_the_ending": 1, "outer_planes_before_relaxing": "Sn, O₂ at 1.2 Å, Sn at 2.3 Å", "on_the_relaxed_bare_face": "each element's outermost atom lies at a depth of 0.0 Å for Sn and 1.2 Å for O", "note": "The lattice lengths are the unstrained crystal's, and the bare levels the strained film's.", "hse06_gap_eV": 0.24, "r2scan_rvv10_gap_without_spin_orbit_coupling_eV": -0.01, "spin_orbit_coupling_included": true, "bare_ionisation_energy_eV": 4.36, "bare_electron_affinity_eV": 4.12}, "fit": "4 cells of SnO(001) on 1 of SiO₂(001), with [010] along [100], in 56.5 Å² and 161 atoms; the film is strained by −1.0% and −1.0% in the plane and +0.9% along its normal", "values": {"valence_offset_eV": 4.82, "conduction_offset_eV": -2.53, "work_of_separation_J_per_m2": 0.4, "shortest_distance_across_A": 2.3, "interface_dipole_eV": -0.92, "alignment": "straddling (type I), with the lower conduction edge in SnO and the higher valence edge in SnO"}, "standard_errors": {}, "definitions": {"valence_offset_eV": "The film's valence edge less the substrate's.", "conduction_offset_eV": "The film's conduction edge less the substrate's.", "work_of_separation_J_per_m2": "The energy to part the interface into two relaxed slabs, with the film still strained.", "shortest_distance_across_A": "The shortest distance between an atom of the substrate and one of the film.", "interface_dipole_eV": "How far joining raises the film's levels against the substrate's, from where a common vacuum level puts them."}, "search": ["the learned potential PET-MAD, with D3's dispersion, relaxed 32 placings of 2 pairs of endings, and has a work of separation of 1.21 J/m² for the first joined cell, against its own bare slabs", "SiO₂ ends, before relaxing and in one cell of its face, in O, O at 0.5 Å, O at 0.9 Å, Si₃ at 1.3 Å (the cut goes through a plane of O₂, and leaves it partly filled, with O)", "SnO ends, before relaxing and in one cell of its face, in Sn, O₂ at 1.2 Å, Sn at 2.3 Å"], "other_endings": ["with SiO₂ ending in O, O at 0.5 Å, O at 0.8 Å, Si₃ at 1.3 Å (the cut goes through a plane of O₂, and leaves it partly filled, with O), the search's own cells rank 0.25 J/m² behind in the same DFT, and that pair was taken no further"], "bonding": "shortest distance across 2.30 Å (Sn–O, the film's atom first); contacts within 1.17 times their covalent radii and 0.7 Å of both atoms' shortest: Sn–O 1.8 per nm² at 2.30 Å, Sn–Si 1.8 per nm² at 2.71 Å", "structure": {"cell_A": [[7.518, 0.0, 0.0], [0.0, 7.518, 0.0], [0.0, 0.0, 56.0]], "symbols": "O O O Si Si Si O O O O O O Si Si Si O O O O O O Si Si Si O O O O O O Si Si Si O O O O O O Si Si Si O O O O O O Si Si Si O O O O O O Si Si Si O O O O O O Si Si Si O O O O O O Si Si Si O O O Sn O O Sn Sn O O Sn Sn O O Sn Sn O O Sn Sn O O Sn Sn O O Sn Sn O O Sn Sn O O Sn Sn O O Sn Sn O O Sn Sn O O Sn Sn O O Sn Sn O O Sn Sn O O Sn Sn O O Sn Sn O O Sn Sn O O Sn Sn O O Sn Sn O O Sn Sn O O Sn", "substrate_atoms": 81, "positions_from_the_learned_potential_A": [[4.33, 6.55, 6.9], [5.36, 2.46, 6.57], [1.41, 6.57, 6.88], [3.01, 6.71, 7.65], [0.09, 6.74, 7.7], [6.2, 2.05, 7.75], [7.0, 0.65, 7.98], [2.71, 0.67, 8.34], [2.68, 5.61, 8.85], [6.93, 5.55, 8.46], [6.63, 2.97, 8.99], [2.98, 3.03, 9.44], [2.88, 1.45, 9.72], [3.31, 4.55, 9.87], [6.44, 4.47, 9.6], [4.92, 4.74, 10.03], [4.23, 0.96, 10.47], [1.58, 1.11, 10.63], [2.58, 4.83, 11.3], [7.46, 4.64, 10.82], [6.64, 0.86, 11.42], [5.08, 0.9, 11.84], [0.65, 0.65, 11.86], [1.09, 5.08, 11.88], [0.88, 6.63, 12.28], [4.7, 7.08, 12.66], [4.78, 2.21, 12.73], [1.02, 1.55, 13.13], [0.94, 4.2, 13.2], [4.64, 4.65, 13.58], [4.66, 6.2, 13.99], [4.4, 3.12, 14.0], [1.32, 2.86, 14.01], [2.87, 2.88, 14.43], [3.32, 6.58, 14.81], [5.97, 6.49, 14.88], [5.31, 2.73, 15.28], [0.44, 2.82, 15.35], [0.89, 6.64, 15.73], [2.44, 6.62, 16.14], [6.88, 6.88, 16.15], [6.62, 2.44, 16.16], [6.64, 0.89, 16.58], [2.82, 0.44, 16.95], [2.73, 5.31, 17.03], [6.49, 5.97, 17.42], [6.58, 3.32, 17.5], [2.88, 2.87, 17.88], [2.86, 1.32, 18.29], [3.12, 4.4, 18.3], [6.2, 4.66, 18.31], [4.65, 4.64, 18.73], [4.2, 0.94, 19.1], [1.55, 1.02, 19.18], [2.21, 4.78, 19.57], [7.08, 4.7, 19.65], [6.63, 0.88, 20.02], [5.08, 1.04, 20.45], [0.64, 0.68, 20.45], [0.91, 5.11, 20.46], [0.86, 6.66, 20.88], [4.51, 7.4, 21.44], [4.87, 2.49, 21.13], [1.18, 1.71, 21.55], [1.05, 4.32, 21.87], [4.3, 4.88, 22.0], [4.18, 6.36, 22.62], [4.42, 3.34, 22.43], [1.46, 2.91, 22.57], [3.0, 2.82, 22.97], [2.68, 6.69, 23.17], [5.21, 6.42, 23.88], [5.49, 3.16, 23.64], [0.57, 2.8, 23.91], [0.32, 6.39, 24.35], [1.83, 5.88, 24.28], [6.52, 7.3, 24.13], [6.64, 2.1, 23.97], [6.65, 0.83, 22.87], [2.45, 4.82, 25.15], [6.42, 1.03, 25.21], [6.54, 4.9, 49.43], [4.66, 4.9, 48.25], [6.54, 3.03, 48.25], [4.66, 3.02, 47.08], [6.54, 4.9, 44.5], [4.66, 4.9, 43.34], [6.54, 3.02, 43.34], [4.66, 3.02, 42.17], [6.54, 4.9, 39.69], [4.66, 4.9, 38.52], [6.54, 3.02, 38.52], [4.66, 3.02, 37.36], [6.54, 4.9, 34.87], [4.66, 4.9, 33.71], [6.54, 3.02, 33.71], [4.66, 3.02, 32.54], [6.54, 4.9, 29.98], [4.66, 4.9, 28.82], [6.54, 3.02, 28.82], [4.66, 3.02, 27.65], [2.78, 4.9, 49.43], [0.9, 4.9, 48.25], [2.78, 3.03, 48.25], [0.9, 3.02, 47.08], [2.79, 4.9, 44.5], [0.91, 4.9, 43.34], [2.79, 3.02, 43.34], [0.91, 3.02, 42.17], [2.79, 4.9, 39.69], [0.91, 4.9, 38.52], [2.79, 3.02, 38.52], [0.91, 3.02, 37.36], [2.79, 4.9, 34.87], [0.91, 4.9, 33.71], [2.79, 3.02, 33.71], [0.91, 3.02, 32.54], [2.78, 4.9, 29.98], [0.9, 4.9, 28.82], [2.78, 3.02, 28.82], [0.9, 3.02, 27.65], [6.54, 1.14, 49.43], [4.66, 1.15, 48.25], [6.54, 6.78, 48.25], [4.66, 6.78, 47.08], [6.54, 1.14, 44.5], [4.66, 1.14, 43.34], [6.54, 6.78, 43.34], [4.66, 6.78, 42.17], [6.54, 1.14, 39.69], [4.66, 1.14, 38.52], [6.54, 6.78, 38.52], [4.66, 6.78, 37.36], [6.54, 1.14, 34.87], [4.66, 1.14, 33.71], [6.54, 6.78, 33.71], [4.66, 6.78, 32.54], [6.54, 1.14, 29.98], [4.66, 1.14, 28.82], [6.54, 6.78, 28.82], [4.66, 6.78, 27.65], [2.78, 1.14, 49.43], [0.9, 1.15, 48.25], [2.78, 6.78, 48.25], [0.9, 6.78, 47.08], [2.79, 1.14, 44.5], [0.91, 1.14, 43.34], [2.79, 6.78, 43.34], [0.91, 6.78, 42.17], [2.79, 1.14, 39.69], [0.91, 1.14, 38.52], [2.79, 6.78, 38.52], [0.91, 6.78, 37.36], [2.79, 1.14, 34.87], [0.91, 1.14, 33.71], [2.79, 6.78, 33.71], [0.91, 6.78, 32.54], [2.78, 1.14, 29.98], [0.9, 1.14, 28.82], [2.78, 6.78, 28.82], [0.9, 6.78, 27.65]], "relaxed_positions_A": [[4.33, 6.55, 6.9], [5.36, 2.46, 6.57], [1.41, 6.57, 6.88], [3.01, 6.71, 7.65], [0.09, 6.74, 7.7], [6.2, 2.05, 7.75], [7.0, 0.65, 7.98], [2.71, 0.67, 8.34], [2.68, 5.61, 8.85], [6.93, 5.55, 8.46], [6.63, 2.97, 8.99], [2.98, 3.03, 9.44], [2.88, 1.45, 9.72], [3.31, 4.55, 9.87], [6.44, 4.47, 9.6], [4.92, 4.74, 10.03], [4.23, 0.96, 10.47], [1.58, 1.11, 10.63], [2.58, 4.83, 11.3], [7.46, 4.64, 10.82], [6.64, 0.86, 11.42], [5.08, 0.9, 11.84], [0.65, 0.65, 11.86], [1.09, 5.08, 11.88], [0.88, 6.63, 12.28], [4.7, 7.08, 12.66], [4.78, 2.21, 12.73], [1.02, 1.55, 13.13], [0.94, 4.2, 13.2], [4.64, 4.65, 13.58], [4.66, 6.2, 13.99], [4.4, 3.12, 14.0], [1.32, 2.86, 14.01], [2.87, 2.88, 14.43], [3.32, 6.58, 14.81], [5.97, 6.49, 14.88], [5.31, 2.73, 15.28], [0.44, 2.82, 15.35], [0.89, 6.64, 15.73], [2.44, 6.62, 16.14], [6.88, 6.88, 16.15], [6.62, 2.44, 16.16], [6.64, 0.89, 16.58], [2.82, 0.44, 16.95], [2.73, 5.31, 17.03], [6.49, 5.97, 17.42], [6.58, 3.32, 17.5], [2.88, 2.87, 17.88], [2.86, 1.32, 18.29], [3.12, 4.4, 18.3], [6.2, 4.66, 18.31], [4.65, 4.64, 18.73], [4.2, 0.94, 19.1], [1.55, 1.02, 19.18], [2.21, 4.78, 19.57], [7.08, 4.7, 19.65], [6.63, 0.88, 20.02], [5.06, 1.02, 20.47], [0.65, 0.68, 20.45], [0.91, 5.11, 20.45], [0.88, 6.66, 20.89], [4.45, 7.42, 21.5], [4.84, 2.49, 21.12], [1.23, 1.68, 21.56], [1.03, 4.28, 21.83], [4.22, 4.88, 22.04], [4.17, 6.36, 22.7], [4.4, 3.33, 22.43], [1.47, 2.91, 22.54], [3.0, 2.84, 23.02], [2.81, 6.69, 23.54], [5.34, 6.32, 23.82], [5.49, 3.08, 23.6], [0.56, 2.79, 23.88], [0.37, 6.22, 24.28], [1.93, 6.16, 24.83], [6.65, 7.19, 24.05], [6.67, 2.04, 23.91], [6.7, 0.78, 22.82], [2.42, 4.82, 25.48], [6.56, 0.94, 25.15], [6.85, 5.12, 48.91], [4.96, 5.12, 47.73], [6.84, 3.24, 47.73], [4.96, 3.24, 46.57], [6.85, 5.11, 43.98], [4.97, 5.11, 42.82], [6.85, 3.24, 42.82], [4.97, 3.23, 41.66], [6.85, 5.11, 39.17], [4.97, 5.11, 38.0], [6.85, 3.24, 38.01], [4.97, 3.23, 36.84], [6.85, 5.11, 34.35], [4.97, 5.11, 33.19], [6.85, 3.24, 33.19], [4.97, 3.23, 32.03], [6.87, 5.12, 29.45], [4.97, 5.15, 28.39], [6.78, 3.24, 28.48], [5.05, 3.26, 27.16], [3.09, 5.12, 48.91], [1.21, 5.12, 47.73], [3.08, 3.24, 47.73], [1.2, 3.24, 46.57], [3.09, 5.11, 43.98], [1.21, 5.11, 42.82], [3.09, 3.24, 42.82], [1.21, 3.23, 41.66], [3.09, 5.11, 39.17], [1.21, 5.11, 38.0], [3.09, 3.24, 38.01], [1.21, 3.23, 36.84], [3.09, 5.11, 34.35], [1.21, 5.11, 33.19], [3.09, 3.24, 33.19], [1.21, 3.23, 32.03], [3.08, 5.06, 29.48], [1.21, 5.14, 28.19], [3.11, 3.25, 28.21], [1.35, 3.37, 26.91], [6.85, 1.36, 48.91], [4.96, 1.36, 47.73], [6.84, 7.0, 47.73], [4.96, 7.0, 46.57], [6.85, 1.36, 43.98], [4.97, 1.35, 42.82], [6.85, 7.0, 42.82], [4.97, 6.99, 41.66], [6.85, 1.36, 39.17], [4.97, 1.35, 38.0], [6.85, 7.0, 38.01], [4.97, 6.99, 36.84], [6.85, 1.36, 34.35], [4.97, 1.35, 33.19], [6.85, 7.0, 33.19], [4.97, 6.99, 32.03], [6.84, 1.36, 29.47], [4.95, 1.32, 28.29], [6.88, 7.0, 28.12], [4.9, 6.97, 27.15], [3.09, 1.36, 48.91], [1.21, 1.36, 47.73], [3.08, 7.0, 47.73], [1.2, 7.0, 46.57], [3.09, 1.36, 43.98], [1.21, 1.35, 42.82], [3.09, 7.0, 42.82], [1.21, 6.99, 41.66], [3.09, 1.36, 39.17], [1.21, 1.35, 38.0], [3.09, 7.0, 38.01], [1.21, 6.99, 36.84], [3.09, 1.36, 34.35], [1.21, 1.35, 33.19], [3.09, 7.0, 33.19], [1.21, 6.99, 32.03], [3.11, 1.41, 29.5], [1.24, 1.29, 28.42], [3.08, 6.98, 28.44], [1.3, 7.08, 27.3]], "largest_force_eV_per_A": 0.04}, "notes_on_the_results": {"warnings": ["Alone, the slab of SiO₂ has states deep in its gap, as a face that isn't fully reconstructed does. Its bare levels, the dipole and the work may therefore be far from a real surface's, and so may the line-up where the crystals hardly bond.", "r²SCAN all but closes SnO's gap, so its edges are less sure.", "The joined cell has rearranged, moving an atom of O in SiO₂ by 2.6 Å, and another search could end elsewhere.", "Alone, the slab of SiO₂ has rearranged, moving an atom of O by 2.5 Å. Its bare levels are that slab's, and the work is measured against it.", "The comparison with measurements had each search's own bare slabs and joined cell, so it doesn't test a work that is found this way.", "The comparison with measurements had no search of the whole zone, and took every spin–orbit shift from r²SCAN, so it doesn't test how the edges of SnO are found here."]}, "run_times": ["structure search with the learned potential PET-MAD and D3 (161 atoms): 519 s on 16 vCPUs (AMD EPYC).", "r²SCAN+rVV10 potentials and edges of a bulk crystal in our DFT code, 2 runs (4 to 36 atoms): 7 to 17 s each on 16 vCPUs (Intel Xeon).", "HSE06 band edges of a bulk crystal in our DFT code (36 atoms): 9 s on 60 vCPUs (AMD EPYC).", "HSE06 band edges of a bulk crystal in our DFT code (4 atoms): 8 s on 16 vCPUs (AMD EPYC).", "r²SCAN+rVV10 relaxation of a slab in our DFT code, 5 runs (80 to 161 atoms): 30 to 743 s each on 16 vCPUs (AMD EPYC, Intel Xeon).", "r²SCAN+rVV10 single point of a slab in our DFT code, 5 runs (80 to 161 atoms): 34 to 286 s each on 16 vCPUs (AMD EPYC, Intel Xeon).", "r²SCAN+rVV10 single point of the table's slab in our DFT code (81 atoms): 35 s on 16 vCPUs (AMD EPYC).", "r²SCAN+rVV10 single point of a slab in our DFT code, 3 runs (80 to 161 atoms): 72 to 470 s each on 16 vCPUs (AMD EPYC, Intel Xeon).", "r²SCAN+rVV10 single point of a slab in our DFT code (81 atoms): 173 s on 8 vCPUs (Intel Xeon).", "potentials and band edges of a bulk crystal in our DFT code, in r²SCAN+rVV10, 2 runs (4 to 36 atoms): 5 s each on 16 vCPUs (AMD EPYC).", "search of a film's placings with the learned potential PET-MAD and D3 (161 atoms): 132 s on 16 vCPUs (AMD EPYC).", "r²SCAN+rVV10 relaxation of a slab in our DFT code (161 atoms): 701 s on 16 vCPUs (Intel Xeon).", "HSE06 band edges of SiO₂, at listed points and over the zone, in our DFT code (36 atoms): 16 s on 16 vCPUs (AMD EPYC).", "HSE06 band edges of SnO, at listed points and over the zone, in our DFT code (4 atoms): 9 s on 16 vCPUs (AMD EPYC).", "HSE06 band edges of SnO over the zone, without and with spin–orbit coupling, each started from r²SCAN, in our DFT code (4 atoms): 87 s on 16 vCPUs (Intel Xeon)."]}